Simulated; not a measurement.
{"property": "binding of a point defect to a dislocation", "host": "Pt", "host_structure": "fcc", "dislocation": "1/2⟨110⟩ 60° dislocation", "burgers_vector": "1/2⟨110⟩, 2.77 Å long", "line": "⟨110⟩", "glide_plane": "{111}", "defect": "Co in place of Pt", "series": ["Substitutes for Pt, and its vacancy, at the 1/2⟨110⟩ 60° dislocation in Pt, by defect", "Co in place of Pt at the dislocations of Pt, by dislocation", "Substitutional Co at the 1/2⟨110⟩ 60° dislocation in fcc elements, by host"], "definition": "The defect's energy in the perfect crystal less that at its best place found at the core, each over the same cell without it, so that a positive value means attraction. The defect is defined by the atoms added and removed, and may take any shape.", "cell": "A periodic cell of 630 atoms, 8.3 Å long along the line, has two straight dislocations of opposite sign. Each lies 22 Å from the nearest other, and the cell was strained to cancel its mean normal stresses across the line, which leaves shear stresses of up to 0.9 GPa. Like dislocations repeat every 42 Å on a glide plane, which makes a split or spread core narrower than a lone one. One dislocation takes the defect.", "method": "Plane-wave PAW DFT in our DFT code, at 0 K, with no vibrations or spin–orbit coupling. Every run has a cutoff of 330 eV (the middle of its fade, and below the program's default for many elements), with our DFT code's larger frozen core for Pt, and Gaussian smearing of 0.25 eV. PBEsol relaxed the structures, at its own lattice. The values in r²SCAN and RPBE are single points on those, scaled to each one's own volume. Each supercell's energy follows our DFT code's search for lower electronic states, magnetic ones included. The reference is a perfect supercell of 243 atoms with the same length along the line. Forces are under 0.02 eV/Å, with the atoms over 11 Å across the line from the defect held, on a 1×1×2 k-mesh that is shifted by a quarter step. Half-shifted meshes of 1×2×7 and 3×3×8 in the two cells, run from the same moments with no new search, change PBEsol's binding by -0.01 eV, which is added to each method's value. They also decide between places within 0.08 eV.", "search": "At the core the learned potential PET-OMat made 37 relaxations, from unlike sites and from random leaps. DFT relaxed 6 structures: the lowest of those and some sites picked for their strain or bonding. The perfect crystal was searched likewise, with 1 in DFT.", "known_errors": "This kind of calculation narrowly missed its check against measurements. r²SCAN gave 9 of 13 bindings within a factor of 1.5 (median error 18%), while H in Al, N in Fe, O in Ta and Ag in Al were 36 to 70% too weak. Differences between like cases had 13 of 16 signs right, but a median error of 53%, where 50% was allowed. That covers only the hosts Al, Fe, Ni, Cu, Ag, Ta and W. In a test with embedded-atom potentials, this cell bound a vacancy 15% more strongly in Al and 26% more strongly in Cu than a cell over twice as wide. In 5 DFT repeats, a line at least half as long again changed the binding by 0.015 eV (3%) on average. In 11 random cases, a search twice as wide and from another seed changed none by over 0.03 eV (3%). On nine bindings in Al, Cu, Mo and W, eight of them in smaller cells, r²SCAN in VASP differed by 0.012 eV (2%) on average, and by at most 0.035 eV (9%). On 27 in Al, Nb and Ta it differed by 0.029 eV (4%) on average, and most for Fe, whose moments differed too: by 0.12 eV (14%) in Ta, and by 0.23 eV in Nb, where our DFT code found no binding. In 58 tests of r²SCAN, PBEsol and RPBE on small cells, these settings gave forces within 0.5% of those at 600 eV with the default cores.", "doubts": ["Some of these results are doubtful; see the notes after them."], "binding_energy_eV": {"PBEsol": 0.05, "r²SCAN": 0.02, "RPBE": 0.03}, "agreement": "At least one is within 0.03 eV of zero, so the sign is unsure. They span 0.03 eV, or 90% of their mean size.", "by_place": {"about": "PBEsol's binding at each unlike place that it relaxed, on the relaxations' mesh, plus the finer meshes' change of the best place's binding. So the other rows can be 0.1 eV off.", "columns": ["x from the core's middle (Å)", "y", "the clean site's volume (% over the crystal's)", "nearest atoms", "binding (eV)"], "rows": [[1.8, -5.0, -1.1, "12 Pt at 2.66–2.76 Å", 0.05], [-2.0, -0.4, -1.8, "11 Pt at 2.56–2.76 Å", 0.04], [-1.3, -2.7, -1.1, "12 Pt at 2.63–2.79 Å", 0.02], [2.5, -0.4, -0.4, "11 Pt at 2.53–2.86 Å", 0.0], [-7.7, -11.7, -0.2, "12 Pt at 2.70–2.76 Å", 0.0, "between the dislocations"], [0.9, 2.0, 7.7, "12 Pt at 2.60–3.23 Å", -0.22]]}, "structures_in_PBEsol": {"about": "Of the main states. Atoms are given in Å from the guest, with z along the line, and at the core y normal to {111}. The crystal's nearest neighbours are 2.77 Å apart. A Löwdin charge depends on its basis, and suits only a comparison of the two places.", "clean_core": {"atoms_unlike_the_crystal's_by_common_neighbour_analysis_in_2.77_ang_of_line": {"hcp": 4, "other": 3}}, "at_the_core": {"ang_from_the_core's_middle": 5.3, "side": "the extra half-plane's (compressed)", "clean_site's_Voronoi_volume_percent_over_the_crystal's": -1.1, "nearest_atoms": "12 Pt at 2.66–2.76 Å", "ang_off_its_site": 0.01, "host_atoms_that_moved_over_0.3_bonds": 0, "Lowdin_charge_e": 0.5, "moment_added_to_the_cell_muB": 4.0, "guest's_Hirshfeld_moment_muB": 2.05, "atoms": ["Co 0.00 0.00 0.00", "Pt -2.30 -0.05 -1.32", "Pt 2.31 0.07 1.31", "Pt -2.31 -0.05 1.41", "Pt -0.78 2.22 -1.33", "Pt 0.78 -2.22 1.35", "Pt 2.32 0.07 -1.42", "Pt 0.01 0.00 2.73", "Pt 0.00 0.00 -2.73", "Pt 0.78 -2.22 -1.39", "Pt -0.78 2.23 1.41", "Pt 1.53 2.28 -0.03", "Pt -1.54 -2.28 0.01", "Pt 3.14 -2.18 -0.07", "Pt -3.12 2.23 0.10", "Pt 1.55 2.32 2.75", "Pt -1.56 -2.32 -2.76", "Pt -1.56 -2.32 2.79", "Pt 1.55 2.32 -2.80"]}, "in_the_perfect_crystal": {"nearest_atoms": "12 Pt at 2.72–2.73 Å", "ang_off_its_site": 0.0, "host_atoms_that_moved_over_0.3_bonds": 0, "Lowdin_charge_e": 0.5, "moment_added_to_the_cell_muB": 4.2, "guest's_Hirshfeld_moment_muB": 2.07, "atoms": ["Co 0.00 0.00 0.00", "Pt 1.57 2.22 0.00", "Pt -1.57 -2.22 0.00", "Pt 2.36 0.00 1.37", "Pt -2.36 0.00 -1.37", "Pt -0.79 2.23 1.37", "Pt 0.79 -2.23 -1.37", "Pt 2.36 0.00 -1.37", "Pt 0.79 -2.23 1.37", "Pt -2.36 0.00 1.37", "Pt -0.79 2.23 -1.37", "Pt 0.00 0.00 2.73", "Pt 0.00 0.00 -2.73", "Pt 3.20 -2.26 0.00", "Pt -3.20 2.26 0.00", "Pt 1.60 2.26 2.77", "Pt -1.60 -2.26 2.77", "Pt -1.60 -2.26 -2.77", "Pt 1.60 2.26 -2.77"]}}, "notes_on_the_results": {"doubts": ["The defect's moment at the core is 5.7 μB in r²SCAN, but its structure was relaxed with 4.0.", "The defect's moment in the perfect crystal is 7.2 μB in r²SCAN, but its structure was relaxed with 4.2."]}, "run_times": ["PBEsol relaxation of the host alone in the dipole's cell, with a search for lower electronic states, in our DFT code (630 atoms): 167 s on one H200.", "a search of a defect's sites and shapes, with the learned potential PET-OMat, 2 runs (243 to 630 atoms): 52 to 72 s each on 16 vCPUs (Intel Xeon).", "PBEsol relaxation of the defect in the dipole's cell, with a search for lower electronic states, in our DFT code, 6 runs (630 atoms): 134 to 164 s each on one H100.", "PBEsol single point of the host alone in the dipole's cell, on a finer mesh, in our DFT code (630 atoms): 41 s on one H100.", "PBEsol single point of the defect in the dipole's cell, on a finer mesh, in our DFT code, 3 runs (630 atoms): 130 to 146 s each on one H100.", "r²SCAN single point of the defect in the dipole's cell, with a search for lower electronic states, in our DFT code (630 atoms): 197 s on one H100.", "r²SCAN single point of the host alone in the dipole's cell, with a search for lower electronic states, in our DFT code (630 atoms): 267 s on one H100.", "RPBE single point of the defect in the dipole's cell, with a search for lower electronic states, in our DFT code (630 atoms): 110 s on one H100.", "RPBE single point of the host alone in the dipole's cell, with a search for lower electronic states, in our DFT code (630 atoms): 136 s on one H100.", "PBEsol relaxation of the host alone in the perfect supercell, with a search for lower electronic states, in our DFT code (243 atoms): 576 s on 16 vCPUs (AMD EPYC).", "PBEsol relaxation of the defect in the perfect supercell, with a search for lower electronic states, in our DFT code (243 atoms): 27 s on one H100.", "PBEsol single point of the host alone in the perfect supercell, on a finer mesh, in our DFT code (243 atoms): 25 s on one H200.", "PBEsol single point of the defect in the perfect supercell, on a finer mesh, in our DFT code (243 atoms): 55 s on one H100.", "r²SCAN single point of the defect in the perfect supercell, with a search for lower electronic states, in our DFT code (243 atoms): 35 s on one H100.", "r²SCAN single point of the host alone in the perfect supercell, with a search for lower electronic states, in our DFT code (243 atoms): 1,167 s on 16 vCPUs (AMD EPYC).", "RPBE single point of the defect in the perfect supercell, with a search for lower electronic states, in our DFT code (243 atoms): 21 s on one H100.", "RPBE single point of the host alone in the perfect supercell, with a search for lower electronic states, in our DFT code (243 atoms): 668 s on 16 vCPUs (AMD EPYC)."]}